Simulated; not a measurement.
{"material": "P2₁3 PdGa(110) on P2₁/c La₂SiO₅(100)", "family": "metals on semiconductors and insulators", "design": {"substrate": "La2SiO5", "film": "PdGa", "fit": 1}, "method": "One abrupt interface between two stoichiometric slabs in vacuum, at 0 K, with the film strained to the substrate. Indices are on the axes of each space group's standard setting. Each crystal was relaxed beforehand in r²SCAN+rVV10 in VASP. The learned potential PET-MAD ranked its faces and endings, and with D3 chose the arrangement, and but for magnetic metals and some other magnets set the film's thinning and inner displacements and each slab's far face, which DFT holds as they are. r²SCAN+rVV10 in our DFT code (PAW, 480 eV, dipole correction) relaxed up to 6 Å on each side of the interface, and the same atoms of each slab alone, for up to three pairs of endings. The values are those of the pair with the highest work of separation less the cost of its two cuts, which is the potential's less what the bare slabs gain in DFT. Band edges are those of the unstrained bulk crystals in HSE06, plus any spin–orbit shift from r²SCAN in VASP, lined up by the atoms' potentials in each slab's middle, and followed to the interface along any field there.", "check_against_measurements": {"summary": "The barriers were compared with published measurements on 249 pairs, whatever face was measured and with a pair's two barriers related by its measured gap, and were 0.45 eV off for electrons and 0.53 for holes (root mean square), with the largest misses on wide gaps. Their differences between two substrates under one metal beat predicting none, though for electrons only narrowly without the gaps of over 5 eV, but those between two metals on one substrate didn't: they were 0.44 eV off against 0.38, though 70% of those measured at 0.2 eV or more had the right sign. The works were compared with those of 62 pairs, mostly from liquid drops on ceramics or glass and then raised by 28% (the median by which the solid metals' calculated surface energies exceed their liquids' measured surface tensions), and were 0.76 J/m² too high on average, most of all on nitrides, SiC and diamond, and their differences were worse than predicting none (1.04 against 0.54 J/m²). The dipole is unchecked. Where two metals' barriers were calculated to differ by 0.65 eV or more, the measured difference was typically a third of that, so a ranking of metals is the calculation's, and may not hold in real contacts. The 25 electron barriers that were calculated at 0.6 eV or less, with 1.5 eV or more for holes, were 0.5 eV too low on average. About a fifth of the library was added after this comparison: most of its magnets, ordered alloys and semimetals, every crystal of over 24 atoms, and those with Pr, Nd or a noble gas. Eleven electron barriers with those metals, seven of them Cr's, were then 0.77 eV off, or 0.43 without Cr on BN, which was 2.2 eV too low. Three more were stopped unfinished.", "properties": {"electron barrier": {"bar": "missed, with an error in a change of substrate of 0.63 eV, against a bar of 0.40 and 1.31 for predicting no change", "least_change_taken_as_resolved": "0.65 eV"}, "hole barrier": {"bar": "missed, with an error in a change of substrate of 0.80 eV, against a bar of 0.40 and 1.71 for predicting no change", "least_change_taken_as_resolved": "0.8 eV"}}, "failed": {"a barrier's change between two metals on one substrate": "an error of 0.44 eV, against a bar of 0.40 and 0.38 for predicting no change", "work of separation": "an error in a change of 1.04 J/m², against a bar of 0.45 and 0.54 for predicting no change"}}, "known_limit": "Against measurements of liquid metals on crystals with a gap, this method's works of separation did worse than predicting no change. They are those of ideal, clean faces, and can be many times the measured ones, above all on diamond, SiC and nitrides.", "warnings": ["Only those faces of La₂SiO₅ that have small cells were tried, so it may have one of lower energy.", "Nothing tests whether the two crystals would react, or whether this interface could be grown. Other faces, endings or oxygen contents can give very different values."], "substrate": {"formula": "La2SiO5", "space_group": "P2_1/c", "lattice_lengths_A": [9.279, 7.502, 7.012], "face": "(100)", "cells_in_the_ending": 1, "outer_planes_before_relaxing": "La₂O₂, O₂ at 0.4 Å, Si₂O₂ at 1.0 Å, O₄ at 2.6 Å", "hse06_gap_eV": 6.24, "r2scan_rvv10_gap_without_spin_orbit_coupling_eV": 5.07, "spin_orbit_coupling_included": true, "bare_ionisation_energy_eV": 6.04, "bare_electron_affinity_eV": -0.2}, "film": {"formula": "PdGa", "space_group": "P2_13", "lattice_lengths_A": [4.889, 4.889, 4.889], "face": "(110)", "cells_in_the_ending": 1, "outer_planes_before_relaxing": "Ga, PdGa at 0.6 Å, Pd₂ at 1.5 Å, PdGa at 2.4 Å", "note": "The lattice lengths are the unstrained crystal's, and the bare levels the strained film's.", "bare_work_function_eV": 4.83}, "fit": "3 cells of PdGa(110) on 2 of La₂SiO₅(100), with [1-10] along [001], in 105.2 Å² and 288 atoms; the film is strained by +2.3% and +1.4% in the plane and −1.7% along its normal", "values": {"electron_barrier_eV": 2.73, "hole_barrier_eV": 3.51, "work_of_separation_J_per_m2": 0.92, "shortest_distance_across_A": 1.93, "interface_dipole_eV": 2.3}, "standard_errors": {}, "definitions": {"electron_barrier_eV": "The substrate's conduction edge less the Fermi level.", "hole_barrier_eV": "The Fermi level less the substrate's valence edge.", "work_of_separation_J_per_m2": "The energy to part the interface into two relaxed slabs, with the film still strained.", "shortest_distance_across_A": "The shortest distance between an atom of the substrate and one of the film.", "interface_dipole_eV": "How far joining raises the film's levels against the substrate's, from where a common vacuum level puts them."}, "search": ["the learned potential PET-MAD, with D3's dispersion, relaxed 48 placings of 3 pairs of endings, and has a work of separation of 0.94 J/m² for this one", "La₂SiO₅ ends, before relaxing and in one cell of its face, in La₂O₂, O₂ at 0.4 Å, Si₂O₂ at 1.0 Å, O₄ at 2.6 Å", "PdGa ends, before relaxing and in one cell of its face, in Ga, PdGa at 0.6 Å, Pd₂ at 1.5 Å, PdGa at 2.4 Å", "PdGa is chiral, and the search may have laid it in either hand"], "other_endings": ["in the same DFT with PdGa ending in Ga, Ga at 0.4 Å, PdGa at 1.1 Å, Pd₂ at 2.0 Å, which ranks 0.07 J/m² behind: electron barrier 2.49 eV, hole barrier 3.76 eV, dipole +2.17 eV and work of separation 0.96 J/m² (its joined cell's furthest atom, of Ga, moved 1.86 Å; less sure, for a rearranged joined cell)", "in the same DFT with PdGa ending in PdGa, Pd₂ at 0.9 Å, PdGa at 1.7 Å, Ga at 2.4 Å, which ranks 0.10 J/m² behind: electron barrier 3.00 eV, hole barrier 3.25 eV, dipole +1.80 eV and work of separation 0.92 J/m² (its joined cell's furthest atom, of Pd, moved 0.68 Å)"], "bonding": "shortest distance across 1.93 Å (Ga–O, the film's atom first); contacts within 1.17 times their covalent radii and 0.7 Å of both atoms' shortest: Ga–O 2.9 per nm² at 1.93–2.02 Å, Pd–La 6.7 per nm² at 2.99–3.93 Å, Ga–La 4.8 per nm² at 3.15–3.74 Å", "structure": {"cell_A": [[7.012, 0.0, 0.0], [0.0, 15.003, 0.0], [0.0, 0.0, 53.76]], "symbols": "O O La La O O Si Si O O O O O O La La La La O O O O O O Si Si O O La La O O O O La La O O Si Si O O O O O O La La La La O O O O O O Si Si O O La La O O O O La La O O Si Si O O O O O O La La La La O O O O O O Si Si O O La La O O O O La La O O Si Si O O O O O O La La La La O O O O O O Si Si O O La La O O O O La La O O Si Si O O O O O O La La La La O O O O O O Si Si O O La La O O O O La La O O Si Si O O O O O O La La La La O O O O O O Si Si O O La La O O Ga Pd Ga Pd Pd Pd Ga Ga Ga Pd Ga Pd Pd Pd Ga Ga Ga Pd Ga Pd Pd Pd Ga Ga Ga Pd Ga Pd Pd Pd Ga Ga Ga Pd Ga Pd Pd Pd Ga Ga Ga Pd Ga Pd Pd Pd Ga Ga Ga Pd Ga Pd Pd Pd Ga Ga Ga Pd Ga Pd Pd Pd Ga Ga Ga Pd Ga Pd Pd Pd Ga Ga Ga Pd Ga Pd Pd Pd Ga Ga Ga Pd Ga Pd Pd Pd Ga Ga Ga Pd Ga Pd Pd Pd Ga Ga", "substrate_atoms": 192, "positions_from_the_learned_potential_A": [[3.19, 2.06, 7.42], [6.69, 1.68, 7.43], [3.08, 4.42, 7.4], [6.58, 6.83, 7.4], [5.38, 4.18, 7.38], [1.88, 7.06, 7.38], [3.0, 0.57, 8.01], [6.5, 3.17, 8.01], [0.81, 4.18, 8.05], [4.32, 7.07, 8.05], [2.75, 0.82, 9.65], [6.26, 2.93, 9.66], [3.13, 4.63, 9.65], [6.64, 6.61, 9.65], [0.79, 4.69, 10.53], [4.3, 6.56, 10.53], [4.02, 2.74, 10.78], [0.52, 1.01, 10.78], [1.76, 2.82, 11.66], [5.26, 0.93, 11.66], [2.02, 6.49, 11.73], [5.53, 4.76, 11.73], [4.12, 3.22, 13.24], [0.61, 0.53, 13.24], [1.83, 6.92, 13.29], [5.33, 4.34, 13.29], [6.6, 3.47, 13.87], [3.09, 0.28, 13.87], [1.92, 2.6, 14.09], [5.43, 1.15, 14.09], [1.59, 5.65, 14.25], [5.09, 5.61, 14.25], [0.29, 1.86, 15.88], [3.79, 1.89, 15.88], [6.96, 4.91, 16.04], [3.46, 6.35, 16.04], [2.29, 4.03, 16.26], [5.79, 7.22, 16.26], [0.05, 0.58, 16.83], [3.55, 3.17, 16.83], [4.77, 4.28, 16.89], [1.26, 6.97, 16.89], [6.86, 0.99, 18.41], [3.36, 2.76, 18.41], [0.12, 4.7, 18.47], [3.62, 6.55, 18.47], [4.86, 4.69, 19.36], [1.36, 6.57, 19.36], [1.06, 2.82, 19.56], [4.57, 0.94, 19.56], [5.81, 2.8, 20.45], [2.3, 0.95, 20.45], [6.07, 6.51, 20.51], [2.57, 4.74, 20.51], [1.16, 3.22, 22.04], [4.66, 0.53, 22.04], [5.88, 6.92, 22.09], [2.37, 4.34, 22.09], [3.64, 3.47, 22.66], [0.13, 0.28, 22.66], [5.97, 2.6, 22.88], [2.47, 1.15, 22.88], [5.64, 5.65, 23.04], [2.13, 5.61, 23.04], [4.34, 1.86, 24.67], [0.83, 1.89, 24.67], [4.0, 4.91, 24.83], [0.5, 6.35, 24.83], [6.34, 4.03, 25.05], [2.83, 7.22, 25.05], [4.1, 0.58, 25.63], [0.59, 3.17, 25.63], [1.8, 4.28, 25.68], [5.31, 6.97, 25.68], [3.9, 0.99, 27.21], [0.4, 2.72, 27.18], [4.2, 4.65, 27.25], [0.66, 6.54, 27.25], [1.93, 4.72, 28.11], [5.42, 6.51, 28.18], [5.13, 2.79, 28.39], [1.61, 0.95, 28.44], [2.79, 2.85, 29.3], [6.4, 0.92, 29.35], [3.17, 6.57, 29.25], [6.74, 4.5, 29.23], [5.1, 3.38, 30.84], [1.77, 0.57, 31.03], [2.89, 6.92, 30.84], [6.35, 4.44, 30.83], [0.47, 3.54, 31.68], [4.33, 0.09, 31.37], [2.9, 3.16, 31.61], [6.45, 0.7, 31.7], [2.64, 5.51, 31.59], [6.09, 5.95, 31.25], [3.19, 9.56, 7.42], [6.69, 9.19, 7.43], [3.08, 11.92, 7.4], [6.58, 14.33, 7.4], [5.38, 11.69, 7.38], [1.88, 14.56, 7.38], [3.0, 8.07, 8.01], [6.5, 10.67, 8.01], [0.81, 11.68, 8.05], [4.32, 14.57, 8.05], [2.75, 8.32, 9.65], [6.26, 10.43, 9.66], [3.13, 12.14, 9.65], [6.64, 14.11, 9.65], [0.79, 12.2, 10.53], [4.3, 14.06, 10.53], [4.02, 10.24, 10.78], [0.52, 8.51, 10.78], [1.76, 10.32, 11.66], [5.26, 8.43, 11.66], [2.02, 13.99, 11.73], [5.53, 12.26, 11.73], [4.12, 10.72, 13.24], [0.61, 8.03, 13.24], [1.83, 14.42, 13.29], [5.33, 11.84, 13.29], [6.6, 10.97, 13.87], [3.09, 7.78, 13.87], [1.92, 10.1, 14.09], [5.43, 8.66, 14.09], [1.59, 13.15, 14.25], [5.09, 13.11, 14.25], [0.29, 9.36, 15.88], [3.79, 9.4, 15.88], [6.96, 12.41, 16.04], [3.46, 13.85, 16.04], [2.29, 11.53, 16.26], [5.79, 14.72, 16.26], [0.05, 8.09, 16.83], [3.55, 10.67, 16.83], [4.77, 11.78, 16.89], [1.26, 14.47, 16.89], [6.86, 8.5, 18.41], [3.36, 10.26, 18.41], [0.12, 12.2, 18.47], [3.62, 14.05, 18.47], [4.86, 12.19, 19.36], [1.36, 14.07, 19.36], [1.06, 10.32, 19.56], [4.57, 8.44, 19.56], [5.81, 10.3, 20.45], [2.3, 8.45, 20.45], [6.07, 14.01, 20.51], [2.57, 12.25, 20.51], [1.16, 10.72, 22.04], [4.66, 8.03, 22.04], [5.88, 14.42, 22.09], [2.37, 11.84, 22.09], [3.64, 10.97, 22.66], [0.13, 7.78, 22.66], [5.97, 10.1, 22.88], [2.47, 8.66, 22.88], [5.64, 13.15, 23.04], [2.13, 13.11, 23.04], [4.34, 9.36, 24.67], [0.83, 9.4, 24.67], [4.0, 12.41, 24.83], [0.5, 13.85, 24.83], [6.34, 11.53, 25.05], [2.83, 14.72, 25.05], [4.1, 8.09, 25.63], [0.59, 10.67, 25.63], [1.8, 11.78, 25.68], [5.31, 14.47, 25.68], [3.91, 8.51, 27.19], [0.39, 10.28, 27.2], [4.16, 12.25, 27.26], [0.64, 14.08, 27.26], [1.86, 12.24, 28.15], [5.38, 14.07, 28.16], [5.12, 10.35, 28.34], [1.61, 8.44, 28.3], [2.87, 10.32, 29.15], [6.28, 8.45, 29.17], [3.01, 14.05, 29.33], [6.59, 12.3, 29.35], [5.14, 10.91, 30.95], [1.59, 7.94, 30.7], [2.93, 14.4, 30.95], [6.53, 11.78, 30.93], [0.64, 10.63, 31.17], [4.01, 7.96, 31.42], [2.9, 10.26, 31.48], [6.35, 8.31, 31.51], [2.55, 13.0, 31.71], [6.77, 13.09, 31.9], [6.41, 0.6, 46.38], [5.81, 3.09, 45.75], [3.62, 14.45, 45.73], [3.09, 1.95, 45.1], [1.24, 14.53, 44.9], [5.5, 0.54, 44.04], [0.69, 2.08, 44.32], [4.79, 2.96, 43.48], [2.98, 0.46, 43.11], [2.29, 3.04, 42.46], [0.18, 14.54, 42.47], [6.56, 2.0, 41.77], [4.77, 14.5, 41.44], [2.01, 0.53, 40.78], [4.12, 2.04, 40.8], [1.28, 2.96, 40.14], [6.55, 0.47, 39.71], [5.78, 3.06, 39.09], [3.68, 14.55, 39.07], [3.02, 2.01, 38.35], [1.26, 14.5, 38.06], [5.52, 0.55, 37.4], [0.61, 2.06, 37.32], [4.8, 2.97, 36.74], [2.95, 0.46, 36.34], [2.16, 3.08, 35.52], [0.09, 14.5, 35.52], [6.47, 1.85, 34.93], [4.69, 14.42, 34.76], [1.89, 0.51, 34.05], [4.08, 1.89, 34.27], [0.29, 3.71, 33.6], [6.41, 5.6, 46.38], [5.81, 8.1, 45.75], [3.62, 4.45, 45.73], [3.09, 6.95, 45.1], [1.24, 4.53, 44.9], [5.5, 5.54, 44.04], [0.69, 7.08, 44.32], [4.79, 7.96, 43.48], [2.98, 5.46, 43.11], [2.29, 8.04, 42.46], [0.18, 4.54, 42.47], [6.56, 7.0, 41.77], [4.77, 4.5, 41.44], [2.01, 5.53, 40.78], [4.12, 7.04, 40.8], [1.28, 7.96, 40.14], [6.55, 5.47, 39.71], [5.78, 8.06, 39.09], [3.68, 4.55, 39.07], [3.03, 6.96, 38.45], [1.29, 4.47, 38.1], [5.47, 5.57, 37.42], [0.6, 7.08, 37.49], [4.82, 7.98, 36.78], [3.07, 5.39, 36.31], [2.35, 8.02, 35.95], [0.25, 4.86, 35.81], [6.57, 7.11, 34.95], [4.91, 4.4, 34.69], [2.03, 5.64, 34.01], [4.22, 6.92, 34.12], [1.55, 8.12, 33.7], [6.41, 10.6, 46.38], [5.81, 13.1, 45.75], [3.62, 9.45, 45.73], [3.09, 11.95, 45.1], [1.24, 9.53, 44.9], [5.5, 10.54, 44.04], [0.69, 12.08, 44.32], [4.79, 12.96, 43.48], [2.98, 10.46, 43.11], [2.29, 13.04, 42.46], [0.18, 9.54, 42.47], [6.56, 12.0, 41.77], [4.77, 9.5, 41.44], [2.01, 10.53, 40.78], [4.12, 12.04, 40.8], [1.28, 12.96, 40.14], [6.55, 10.47, 39.71], [5.78, 13.06, 39.09], [3.68, 9.55, 39.07], [3.02, 12.04, 38.4], [1.26, 9.54, 38.1], [5.53, 10.57, 37.42], [0.62, 12.07, 37.39], [4.8, 12.99, 36.77], [3.08, 10.44, 36.47], [2.25, 13.06, 35.66], [0.08, 9.56, 35.61], [6.59, 12.0, 34.98], [4.71, 9.44, 34.74], [1.98, 10.59, 34.25], [4.2, 11.94, 34.25], [1.29, 12.98, 33.19]], "relaxed_positions_A": [[3.19, 2.06, 7.42], [6.69, 1.68, 7.43], [3.08, 4.42, 7.4], [6.58, 6.83, 7.4], [5.38, 4.18, 7.38], [1.88, 7.06, 7.38], [3.0, 0.57, 8.01], [6.5, 3.17, 8.01], [0.81, 4.18, 8.05], [4.32, 7.07, 8.05], [2.75, 0.82, 9.65], [6.26, 2.93, 9.66], [3.13, 4.63, 9.65], [6.64, 6.61, 9.65], [0.79, 4.69, 10.53], [4.3, 6.56, 10.53], [4.02, 2.74, 10.78], [0.52, 1.01, 10.78], [1.76, 2.82, 11.66], [5.26, 0.93, 11.66], [2.02, 6.49, 11.73], [5.53, 4.76, 11.73], [4.12, 3.22, 13.24], [0.61, 0.53, 13.24], [1.83, 6.92, 13.29], [5.33, 4.34, 13.29], [6.6, 3.47, 13.87], [3.09, 0.28, 13.87], [1.92, 2.6, 14.09], [5.43, 1.15, 14.09], [1.59, 5.65, 14.25], [5.09, 5.61, 14.25], [0.29, 1.86, 15.88], [3.79, 1.89, 15.88], [6.96, 4.91, 16.04], [3.46, 6.35, 16.04], [2.29, 4.03, 16.26], [5.79, 7.22, 16.26], [0.05, 0.58, 16.83], [3.55, 3.17, 16.83], [4.77, 4.28, 16.89], [1.26, 6.97, 16.89], [6.86, 0.99, 18.41], [3.36, 2.76, 18.41], [0.12, 4.7, 18.47], [3.62, 6.55, 18.47], [4.86, 4.69, 19.36], [1.36, 6.57, 19.36], [1.06, 2.82, 19.56], [4.57, 0.94, 19.56], [5.81, 2.8, 20.45], [2.3, 0.95, 20.45], [6.07, 6.51, 20.51], [2.57, 4.74, 20.51], [1.16, 3.22, 22.04], [4.66, 0.53, 22.04], [5.88, 6.92, 22.09], [2.37, 4.34, 22.09], [3.64, 3.47, 22.66], [0.13, 0.28, 22.66], [5.97, 2.6, 22.88], [2.47, 1.15, 22.88], [5.64, 5.65, 23.04], [2.13, 5.61, 23.04], [4.34, 1.86, 24.67], [0.83, 1.89, 24.67], [4.0, 4.91, 24.83], [0.5, 6.35, 24.83], [6.34, 4.03, 25.05], [2.83, 7.22, 25.05], [4.1, 0.58, 25.63], [0.59, 3.17, 25.63], [1.8, 4.28, 25.68], [5.31, 6.97, 25.68], [3.9, 1.0, 27.21], [0.4, 2.72, 27.19], [4.21, 4.65, 27.27], [0.67, 6.55, 27.26], [1.93, 4.71, 28.1], [5.43, 6.52, 28.19], [5.15, 2.79, 28.41], [1.61, 0.94, 28.44], [2.8, 2.85, 29.31], [6.41, 0.92, 29.36], [3.18, 6.55, 29.27], [6.77, 4.51, 29.26], [5.1, 3.39, 30.85], [1.8, 0.56, 31.12], [2.89, 6.92, 30.86], [6.35, 4.47, 30.85], [0.46, 3.61, 31.74], [4.36, 0.0, 31.33], [2.91, 3.16, 31.6], [6.45, 0.65, 31.72], [2.66, 5.52, 31.64], [6.06, 5.99, 31.23], [3.19, 9.56, 7.42], [6.69, 9.19, 7.43], [3.08, 11.92, 7.4], [6.58, 14.33, 7.4], [5.38, 11.69, 7.38], [1.88, 14.56, 7.38], [3.0, 8.07, 8.01], [6.5, 10.67, 8.01], [0.81, 11.68, 8.05], [4.32, 14.57, 8.05], [2.75, 8.32, 9.65], [6.26, 10.43, 9.66], [3.13, 12.14, 9.65], [6.64, 14.11, 9.65], [0.79, 12.2, 10.53], [4.3, 14.06, 10.53], [4.02, 10.24, 10.78], [0.52, 8.51, 10.78], [1.76, 10.32, 11.66], [5.26, 8.43, 11.66], [2.02, 13.99, 11.73], [5.53, 12.26, 11.73], [4.12, 10.72, 13.24], [0.61, 8.03, 13.24], [1.83, 14.42, 13.29], [5.33, 11.84, 13.29], [6.6, 10.97, 13.87], [3.09, 7.78, 13.87], [1.92, 10.1, 14.09], [5.43, 8.66, 14.09], [1.59, 13.15, 14.25], [5.09, 13.11, 14.25], [0.29, 9.36, 15.88], [3.79, 9.4, 15.88], [6.96, 12.41, 16.04], [3.46, 13.85, 16.04], [2.29, 11.53, 16.26], [5.79, 14.72, 16.26], [0.05, 8.09, 16.83], [3.55, 10.67, 16.83], [4.77, 11.78, 16.89], [1.26, 14.47, 16.89], [6.86, 8.5, 18.41], [3.36, 10.26, 18.41], [0.12, 12.2, 18.47], [3.62, 14.05, 18.47], [4.86, 12.19, 19.36], [1.36, 14.07, 19.36], [1.06, 10.32, 19.56], [4.57, 8.44, 19.56], [5.81, 10.3, 20.45], [2.3, 8.45, 20.45], [6.07, 14.01, 20.51], [2.57, 12.25, 20.51], [1.16, 10.72, 22.04], [4.66, 8.03, 22.04], [5.88, 14.42, 22.09], [2.37, 11.84, 22.09], [3.64, 10.97, 22.66], [0.13, 7.78, 22.66], [5.97, 10.1, 22.88], [2.47, 8.66, 22.88], [5.64, 13.15, 23.04], [2.13, 13.11, 23.04], [4.34, 9.36, 24.67], [0.83, 9.4, 24.67], [4.0, 12.41, 24.83], [0.5, 13.85, 24.83], [6.34, 11.53, 25.05], [2.83, 14.72, 25.05], [4.1, 8.09, 25.63], [0.59, 10.67, 25.63], [1.8, 11.78, 25.68], [5.31, 14.47, 25.68], [3.91, 8.5, 27.2], [0.39, 10.28, 27.21], [4.15, 12.25, 27.27], [0.63, 14.1, 27.27], [1.85, 12.23, 28.14], [5.37, 14.08, 28.17], [5.12, 10.36, 28.34], [1.61, 8.44, 28.33], [2.88, 10.33, 29.15], [6.28, 8.46, 29.17], [2.97, 14.03, 29.34], [6.59, 12.33, 29.36], [5.15, 10.91, 30.94], [1.59, 7.93, 30.72], [2.93, 14.36, 30.97], [6.54, 11.79, 30.92], [0.65, 10.65, 31.14], [3.99, 7.97, 31.47], [2.92, 10.27, 31.47], [6.35, 8.35, 31.51], [2.54, 12.98, 31.74], [6.78, 13.08, 31.92], [6.41, 0.61, 46.41], [5.8, 3.11, 45.78], [3.61, 14.46, 45.76], [3.09, 1.96, 45.13], [1.23, 14.55, 44.93], [5.49, 0.56, 44.07], [0.68, 2.09, 44.35], [4.79, 2.97, 43.51], [2.98, 0.47, 43.14], [2.28, 3.05, 42.49], [0.17, 14.55, 42.5], [6.55, 2.02, 41.8], [4.76, 14.52, 41.47], [2.0, 0.55, 40.81], [4.12, 2.05, 40.83], [1.27, 2.98, 40.17], [6.54, 0.49, 39.74], [5.77, 3.08, 39.12], [3.68, 14.57, 39.1], [2.99, 1.99, 38.35], [1.24, 14.48, 38.1], [5.52, 0.58, 37.42], [0.61, 2.06, 37.33], [4.77, 2.99, 36.79], [2.92, 0.43, 36.37], [2.15, 3.11, 35.52], [0.07, 14.49, 35.55], [6.46, 1.8, 34.93], [4.66, 14.42, 34.8], [1.91, 0.53, 34.05], [4.1, 1.89, 34.35], [0.33, 3.65, 33.66], [6.41, 5.61, 46.41], [5.8, 8.11, 45.78], [3.61, 4.46, 45.76], [3.09, 6.96, 45.13], [1.23, 4.54, 44.93], [5.49, 5.56, 44.07], [0.68, 7.09, 44.35], [4.79, 7.97, 43.51], [2.98, 5.47, 43.14], [2.28, 8.05, 42.49], [0.17, 4.55, 42.5], [6.55, 7.02, 41.8], [4.76, 4.52, 41.47], [2.0, 5.55, 40.81], [4.12, 7.05, 40.83], [1.27, 7.98, 40.17], [6.54, 5.49, 39.74], [5.77, 8.08, 39.12], [3.68, 4.57, 39.1], [3.02, 6.94, 38.46], [1.28, 4.45, 38.12], [5.48, 5.59, 37.44], [0.59, 7.06, 37.54], [4.8, 7.99, 36.82], [3.09, 5.39, 36.32], [2.33, 8.01, 35.98], [0.27, 4.89, 35.82], [6.57, 7.1, 34.95], [4.96, 4.4, 34.73], [2.08, 5.67, 34.0], [4.27, 6.92, 34.13], [1.58, 8.14, 33.72], [6.41, 10.61, 46.41], [5.8, 13.11, 45.78], [3.61, 9.46, 45.76], [3.09, 11.96, 45.13], [1.23, 9.55, 44.93], [5.49, 10.56, 44.07], [0.68, 12.09, 44.35], [4.79, 12.97, 43.51], [2.98, 10.47, 43.14], [2.28, 13.05, 42.49], [0.17, 9.55, 42.5], [6.55, 12.02, 41.8], [4.76, 9.52, 41.47], [2.0, 10.55, 40.81], [4.12, 12.05, 40.83], [1.27, 12.98, 40.17], [6.54, 10.49, 39.74], [5.77, 13.08, 39.12], [3.68, 9.57, 39.1], [2.99, 12.03, 38.41], [1.25, 9.51, 38.12], [5.53, 10.59, 37.44], [0.61, 12.07, 37.41], [4.77, 12.99, 36.81], [3.09, 10.42, 36.5], [2.22, 13.07, 35.66], [0.03, 9.53, 35.64], [6.57, 11.97, 35.02], [4.67, 9.42, 34.76], [1.96, 10.56, 34.29], [4.2, 11.92, 34.28], [1.28, 12.93, 33.24]], "largest_force_eV_per_A": 0.062}, "run_times": ["structure search with the learned potential PET-MAD and D3 (288 atoms): 778 s on 16 vCPUs (Intel Xeon).", "r²SCAN+rVV10 potentials and edges of a bulk crystal in our DFT code (32 atoms): 19 s on 16 vCPUs (Intel Xeon).", "HSE06 band edges of a bulk crystal in our DFT code (32 atoms): 12 s on 60 vCPUs (AMD EPYC).", "r²SCAN+rVV10 relaxation of a slab in our DFT code, 7 runs (96 to 288 atoms): 154 to 1,790 s each on 16 vCPUs (AMD EPYC, Intel Xeon).", "r²SCAN+rVV10 single point of a slab in our DFT code, 3 runs (288 atoms): 517 to 1,159 s each on 60 vCPUs (AMD EPYC).", "r²SCAN+rVV10 single point of a slab in our DFT code, 4 runs (96 to 192 atoms): 138 to 672 s each on 16 vCPUs (AMD EPYC, Intel Xeon)."]}